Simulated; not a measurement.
{"material": "Pnna SnWO₄(010) on P6₃/mmc InGaO₃(0001)", "family": "junctions of semiconductors and insulators", "design": {"substrate": "InGaO3", "film": "SnWO4", "fit": 1}, "method": "One abrupt interface between two stoichiometric slabs in vacuum, at 0 K, with the film strained to the substrate. Each crystal was relaxed beforehand in r²SCAN+rVV10 in VASP. The learned potential PET-MAD ranked its faces and endings, and with D3 chose the arrangement, and but for a ferromagnet set the film's thinning and inner displacements and each slab's far face, which DFT holds as they are. r²SCAN+rVV10 in our DFT code (PAW, 480 eV, dipole correction) relaxed up to 6 Å on each side of the interface, and the same atoms of each slab alone, for up to three pairs of endings. The values are those of the pair with the highest work of separation less what its two cuts cost in the potential. Band edges are those of the unstrained bulk crystals in HSE06, plus any spin–orbit shift from r²SCAN in VASP, lined up by the atoms' potentials in each slab's middle, and followed to the interface along any field there.", "check_against_measurements": {"summary": "The valence offsets were compared with published measurements on 103 pairs, whatever face was measured, and the conduction offsets on 40, many of them derived from measured gaps. They were 0.91 and 0.93 eV off (root mean square). Half of the valence offsets were within 0.38 eV, but 19 missed by over 1 eV, and the worst by 3.9 eV. Sorted afterwards, those with a face that is said to be made neutral by a partly filled plane, or with a warning of a field, did no better than predicting no change, and those with a gap of over 6 eV were about 1.2 eV off. The work and the dipole are unchecked. About a fifth of the library was added after this comparison: most of its magnets, ordered alloys and semimetals, every crystal of over 24 atoms, and those with Pr, Nd or a noble gas.", "properties": {"valence offset": {"bar": "missed, with a mean error in a change of 0.92 eV, against a bar of 0.35 and 1.76 for predicting no change", "least_change_taken_as_resolved": "0.95 eV"}, "conduction offset": {"bar": "missed, with a mean error in a change of 0.70 eV, against a bar of 0.35 and 1.42 for predicting no change", "least_change_taken_as_resolved": "0.95 eV"}}}, "warnings": ["InGaO₃'s bare levels, and so the dipole, are those of its partly filled plane, and may be far from a real surface's.", "Nothing tests whether the two crystals would react, or whether this interface could be grown. Other faces, endings or oxygen contents can give very different values."], "caution": "Some of these results are doubtful; see the notes after them.", "substrate": {"formula": "InGaO3", "space_group": "P6_3/mmc", "lattice_lengths_A": [3.322, 3.322, 12.027], "face": "(0001)", "cells_in_the_ending": 2, "outer_planes_before_relaxing": "GaO, O₂ at 2.0 Å", "hse06_gap_eV": 3.3, "spin_orbit_coupling_included": true, "bare_ionisation_energy_eV": 8.01, "bare_electron_affinity_eV": 4.71}, "film": {"formula": "SnWO4", "space_group": "Pnna", "lattice_lengths_A": [5.564, 11.667, 4.98], "face": "(010)", "cells_in_the_ending": 1, "outer_planes_before_relaxing": "Sn, O₂ at 1.2 Å, O₂ at 2.4 Å, W₂ at 2.9 Å", "hse06_gap_eV": 1.78, "spin_orbit_coupling_included": true, "bare_ionisation_energy_eV": 5.64, "bare_electron_affinity_eV": 3.86}, "fit": "2 cells of SnWO₄(010) on 6 of InGaO₃(0001), with [100] along [01-10], in 57.3 Å² and 186 atoms; the film is strained by +3.4% and +0.1% in the plane and −0.7% along its normal", "values": {"work_of_separation_J_per_m2": 0.99, "shortest_distance_across_A": 1.84}, "standard_errors": {}, "definitions": {"work_of_separation_J_per_m2": "The energy to part the interface into two relaxed slabs, with the film still strained.", "shortest_distance_across_A": "The shortest distance between an atom of the substrate and one of the film."}, "search": ["the learned potential PET-MAD, with D3's dispersion, relaxed 32 placings, and has a work of separation of 0.92 J/m² for this one", "InGaO₃(0001) is made neutral by a partly filled outer plane, and ends, before relaxing and in 2 cells of its face, in GaO, O₂ at 2.0 Å", "SnWO₄ ends, before relaxing and in one cell of its face, in Sn, O₂ at 1.2 Å, O₂ at 2.4 Å, W₂ at 2.9 Å"], "bonding": "shortest distance across 1.84 Å (O–Ga, the film's atom first); contacts within 1.17 times their covalent radii and 0.7 Å of both atoms' shortest: O–Ga 5.2 per nm² at 1.84–1.90 Å, Sn–O 8.7 per nm² at 2.03–2.24 Å, Sn–Ga 1.7 per nm² at 2.70 Å", "structure": {"cell_A": [[-4.982, -2.877, 0.0], [4.982, -8.63, 0.0], [0.0, 0.0, 56.0]], "symbols": "Ga O O O In In O O Ga O Ga O O O In In O O Ga O Ga O O O In In O O O Ga Ga O O O In In O O Ga O Ga O O O In In O O Ga O Ga O O O In In O O O Ga Ga O O O In In O O Ga O Ga O O O In In O O Ga O Ga O O O In In O O O Ga Sn O O O O W W O O O O Sn Sn O O O O W W O O O O Sn Sn O O O O W W O O O O Sn Sn O O O O W W O O O O Sn Sn O O O O W W O O O O Sn Sn O O O O W W O O O O Sn Sn O O O O W W O O O O Sn Sn O O O O W W O O O O Sn", "substrate_atoms": 90, "positions_from_the_learned_potential_A": [[0.37, -7.46, 7.91], [-0.4, -5.99, 7.21], [1.62, -4.82, 9.77], [0.04, -7.65, 9.69], [3.28, -5.78, 10.73], [0.03, -5.73, 10.88], [-0.01, -3.84, 11.89], [-1.65, -6.7, 11.82], [-0.0, -3.84, 13.81], [-1.66, -8.63, 13.81], [-1.66, -6.71, 13.81], [-0.0, -5.75, 13.81], [-0.0, -3.84, 15.76], [-1.66, -6.71, 15.76], [-1.66, -8.63, 16.82], [-0.0, -5.75, 16.82], [1.66, -4.79, 17.87], [-0.0, -7.67, 17.87], [1.66, -4.79, 19.82], [-1.66, -8.63, 19.82], [-0.0, -7.67, 19.82], [-0.0, -5.75, 19.82], [1.71, -4.74, 21.74], [-0.0, -7.79, 21.74], [3.29, -5.8, 22.84], [0.03, -5.77, 22.53], [0.03, -4.0, 23.88], [-1.48, -6.73, 23.67], [2.86, -5.36, 25.86], [-1.33, -6.54, 25.55], [-1.29, -4.58, 7.91], [-2.06, -3.11, 7.21], [-0.04, -1.94, 9.77], [-1.62, -4.77, 9.69], [1.62, -2.9, 10.73], [-1.63, -2.86, 10.88], [3.31, -9.59, 11.89], [-3.31, -3.83, 11.82], [-1.66, -0.96, 13.81], [1.66, -2.88, 13.81], [-3.32, -3.84, 13.81], [-1.66, -2.88, 13.81], [-1.66, -0.96, 15.76], [-3.32, -3.84, 15.76], [1.66, -2.88, 16.82], [-1.66, -2.88, 16.82], [-0.0, -1.92, 17.87], [-1.66, -4.79, 17.87], [-0.0, -1.92, 19.82], [1.66, -2.88, 19.82], [-1.66, -4.79, 19.82], [-1.66, -2.88, 19.82], [0.04, -1.9, 21.86], [-1.7, -4.75, 21.75], [-3.29, -5.76, 22.91], [-1.65, -2.85, 22.76], [3.21, -9.58, 23.86], [-3.21, -3.76, 23.94], [-3.11, -5.93, 25.43], [-3.51, -4.19, 25.78], [-2.95, -1.71, 7.91], [1.26, -8.86, 7.21], [3.28, -7.69, 9.77], [1.7, -10.52, 9.69], [4.94, -8.65, 10.73], [1.69, -8.61, 10.88], [1.65, -6.72, 11.89], [0.01, -9.58, 11.82], [1.66, -6.71, 13.81], [0.0, 0.0, 13.81], [-0.0, -9.59, 13.81], [1.66, -8.63, 13.81], [1.66, -6.71, 15.76], [-0.0, -9.59, 15.76], [0.0, 0.0, 16.82], [1.66, -8.63, 16.82], [3.32, -7.67, 17.87], [1.66, -10.55, 17.87], [3.32, -7.67, 19.82], [0.0, 0.0, 19.82], [1.66, -10.55, 19.82], [1.66, -8.63, 19.82], [3.36, -7.68, 21.81], [1.58, -10.53, 21.83], [4.97, -8.61, 23.0], [1.63, -8.59, 22.83], [1.55, -6.64, 23.82], [-0.18, -9.61, 24.23], [-0.11, -0.51, 25.88], [-0.82, -9.6, 26.04], [2.95, -6.07, 48.79], [-2.93, -5.61, 47.9], [1.69, -7.52, 47.95], [-0.6, -6.54, 46.85], [2.19, -5.28, 46.88], [0.96, -7.17, 46.31], [-2.72, -6.42, 46.26], [-2.04, -4.48, 45.73], [3.09, -7.67, 45.69], [-1.92, -6.83, 44.58], [1.06, -6.25, 44.66], [3.08, -5.77, 43.42], [-0.49, -5.34, 43.43], [-0.47, -7.16, 42.22], [1.53, -4.84, 42.22], [-0.64, -9.52, 41.07], [-0.63, -3.78, 41.09], [1.5, -4.0, 40.53], [0.26, -7.6, 40.53], [-1.87, -7.37, 39.96], [0.61, -5.92, 39.99], [0.28, -8.44, 38.84], [0.77, -3.56, 38.84], [3.23, -6.07, 37.62], [-0.67, -5.06, 37.64], [-2.68, -5.57, 36.43], [1.79, -7.56, 36.43], [-0.54, -6.63, 35.3], [1.96, -5.2, 35.28], [1.07, -7.12, 34.74], [-2.67, -6.4, 34.74], [-1.77, -4.49, 34.2], [3.19, -7.35, 34.18], [-1.94, -6.84, 33.05], [1.05, -6.28, 33.05], [3.08, -5.77, 31.84], [-0.49, -5.34, 31.84], [-0.47, -7.18, 30.63], [1.49, -4.86, 30.66], [-0.93, -9.48, 29.5], [-0.75, -3.96, 29.53], [1.43, -4.02, 28.95], [0.19, -7.69, 28.91], [-1.89, -7.21, 28.41], [0.76, -6.1, 28.43], [0.18, -8.56, 27.24], [0.57, -3.83, 27.37], [0.83, -4.95, 25.62], [0.46, -1.75, 48.79], [-0.44, -9.93, 47.9], [-0.8, -3.2, 47.95], [-3.09, -2.22, 46.85], [-0.3, -0.96, 46.88], [-1.53, -2.85, 46.31], [-0.23, -10.73, 46.26], [0.45, -8.8, 45.73], [0.6, -3.35, 45.69], [0.57, -11.14, 44.58], [-1.43, -1.94, 44.66], [0.59, -1.46, 43.42], [2.0, -9.66, 43.43], [-2.96, -2.84, 42.22], [4.02, -9.16, 42.22], [-3.13, -5.2, 41.07], [1.87, -8.1, 41.09], [4.0, -8.32, 40.53], [-2.23, -3.28, 40.53], [-4.36, -3.06, 39.96], [-1.88, -1.61, 39.99], [-2.21, -4.12, 38.84], [3.26, -7.87, 38.84], [0.74, -1.76, 37.62], [1.82, -9.37, 37.64], [-0.19, -9.88, 36.43], [-0.7, -3.25, 36.43], [-3.03, -2.31, 35.3], [-0.53, -0.89, 35.28], [-1.43, -2.81, 34.74], [-0.18, -10.72, 34.74], [0.72, -8.8, 34.2], [0.7, -3.03, 34.18], [0.55, -11.16, 33.05], [-1.44, -1.97, 33.05], [0.59, -1.46, 31.84], [2.0, -9.66, 31.84], [-2.99, -2.83, 30.66], [3.99, -9.13, 30.7], [-3.32, -5.17, 29.43], [1.77, -8.34, 29.49], [3.87, -8.31, 29.01], [-2.31, -3.32, 28.96], [-4.43, -2.86, 28.53], [-1.76, -1.66, 28.46], [-2.38, -3.9, 27.2], [3.2, -7.87, 27.21], [2.95, -9.78, 26.05]], "relaxed_positions_A": [[0.37, -7.46, 7.91], [-0.4, -5.99, 7.21], [1.62, -4.82, 9.77], [0.04, -7.65, 9.69], [3.28, -5.78, 10.73], [0.03, -5.73, 10.88], [-0.01, -3.84, 11.89], [-1.65, -6.7, 11.82], [0.0, -3.84, 13.81], [-1.66, -8.63, 13.81], [-1.66, -6.71, 13.81], [0.0, -5.75, 13.81], [0.0, -3.84, 15.76], [-1.66, -6.71, 15.76], [-1.66, -8.63, 16.82], [0.0, -5.75, 16.82], [1.66, -4.79, 17.87], [0.0, -7.67, 17.87], [1.66, -4.79, 19.82], [-1.66, -8.63, 19.82], [0.0, -7.67, 19.82], [0.0, -5.75, 19.82], [1.7, -4.73, 21.74], [-0.0, -7.79, 21.73], [3.29, -5.81, 22.84], [0.03, -5.77, 22.54], [0.01, -4.0, 23.89], [-1.47, -6.74, 23.67], [2.84, -5.36, 25.85], [-1.34, -6.56, 25.55], [-1.29, -4.58, 7.91], [-2.06, -3.11, 7.21], [-0.04, -1.94, 9.77], [-1.62, -4.77, 9.69], [1.62, -2.9, 10.73], [-1.63, -2.86, 10.88], [3.31, -9.59, 11.89], [-3.31, -3.83, 11.82], [-1.66, -0.96, 13.81], [1.66, -2.88, 13.81], [-3.32, -3.84, 13.81], [-1.66, -2.88, 13.81], [-1.66, -0.96, 15.76], [-3.32, -3.84, 15.76], [1.66, -2.88, 16.82], [-1.66, -2.88, 16.82], [0.0, -1.92, 17.87], [-1.66, -4.79, 17.87], [0.0, -1.92, 19.82], [1.66, -2.88, 19.82], [-1.66, -4.79, 19.82], [-1.66, -2.88, 19.82], [0.04, -1.91, 21.84], [-1.7, -4.76, 21.74], [-3.29, -5.75, 22.93], [-1.65, -2.85, 22.76], [3.21, -9.57, 23.85], [-3.2, -3.75, 23.91], [-3.09, -5.91, 25.39], [-3.48, -4.16, 25.77], [-2.95, -1.71, 7.91], [1.26, -8.86, 7.21], [3.28, -7.69, 9.77], [1.7, -10.52, 9.69], [4.94, -8.65, 10.73], [1.69, -8.61, 10.88], [1.65, -6.72, 11.89], [0.01, -9.58, 11.82], [1.66, -6.71, 13.81], [0.0, 0.0, 13.81], [0.0, -9.59, 13.81], [1.66, -8.63, 13.81], [1.66, -6.71, 15.76], [0.0, -9.59, 15.76], [0.0, 0.0, 16.82], [1.66, -8.63, 16.82], [3.32, -7.67, 17.87], [1.66, -10.55, 17.87], [3.32, -7.67, 19.82], [0.0, 0.0, 19.82], [1.66, -10.55, 19.82], [1.66, -8.63, 19.82], [3.36, -7.69, 21.8], [1.58, -10.53, 21.82], [4.97, -8.61, 23.01], [1.63, -8.59, 22.84], [1.56, -6.66, 23.8], [-0.18, -9.6, 24.21], [-0.09, -0.51, 25.82], [-0.81, -9.59, 26.04], [2.93, -6.05, 48.8], [-2.94, -5.6, 47.91], [1.68, -7.5, 47.96], [-0.61, -6.52, 46.86], [2.17, -5.26, 46.89], [0.94, -7.15, 46.32], [-2.73, -6.4, 46.27], [-2.05, -4.47, 45.74], [3.08, -7.65, 45.7], [-1.94, -6.81, 44.59], [1.05, -6.24, 44.67], [3.06, -5.76, 43.43], [-0.5, -5.33, 43.44], [-0.49, -7.14, 42.22], [1.51, -4.83, 42.23], [-0.65, -9.5, 41.08], [-0.64, -3.77, 41.1], [1.49, -3.98, 40.54], [0.25, -7.58, 40.54], [-1.88, -7.35, 39.97], [0.6, -5.91, 40.0], [0.27, -8.42, 38.85], [0.76, -3.54, 38.85], [3.22, -6.06, 37.63], [-0.68, -5.04, 37.65], [-2.7, -5.55, 36.44], [1.78, -7.54, 36.44], [-0.55, -6.61, 35.31], [1.95, -5.19, 35.28], [1.05, -7.11, 34.75], [-2.68, -6.39, 34.75], [-1.78, -4.47, 34.21], [3.18, -7.33, 34.19], [-1.96, -6.83, 33.06], [1.03, -6.27, 33.06], [3.06, -5.76, 31.85], [-0.5, -5.33, 31.85], [-0.48, -7.15, 30.59], [1.49, -4.84, 30.64], [-0.92, -9.46, 29.45], [-0.74, -3.9, 29.53], [1.43, -3.99, 28.95], [0.18, -7.64, 28.89], [-1.9, -7.17, 28.38], [0.75, -6.04, 28.39], [0.17, -8.5, 27.21], [0.57, -3.76, 27.35], [0.81, -4.93, 25.66], [0.44, -1.73, 48.8], [-0.45, -9.91, 47.91], [-0.82, -3.19, 47.96], [-3.1, -2.21, 46.86], [-0.32, -0.95, 46.89], [-1.55, -2.84, 46.32], [-0.24, -10.71, 46.27], [0.44, -8.78, 45.74], [0.59, -3.34, 45.7], [0.55, -11.13, 44.59], [-1.44, -1.92, 44.67], [0.57, -1.44, 43.43], [1.99, -9.64, 43.44], [-2.98, -2.83, 42.22], [4.0, -9.14, 42.23], [-3.14, -5.19, 41.08], [1.85, -8.08, 41.1], [3.98, -8.3, 40.54], [-2.24, -3.27, 40.54], [-4.38, -3.04, 39.97], [-1.89, -1.59, 40.0], [-2.23, -4.1, 38.85], [3.25, -7.86, 38.85], [0.73, -1.74, 37.63], [1.81, -9.36, 37.65], [-0.21, -9.87, 36.44], [-0.71, -3.23, 36.44], [-3.04, -2.29, 35.31], [-0.54, -0.87, 35.28], [-1.44, -2.79, 34.75], [-0.19, -10.7, 34.75], [0.71, -8.78, 34.21], [0.69, -3.02, 34.19], [0.54, -11.14, 33.06], [-1.46, -1.95, 33.06], [0.57, -1.44, 31.85], [1.99, -9.64, 31.85], [-3.0, -2.81, 30.66], [3.98, -9.1, 30.68], [-3.31, -5.14, 29.44], [1.77, -8.28, 29.45], [3.87, -8.3, 29.0], [-2.32, -3.3, 28.97], [-4.44, -2.86, 28.51], [-1.79, -1.64, 28.44], [-2.36, -3.91, 27.21], [3.2, -7.89, 27.16], [2.99, -9.79, 26.07]], "largest_force_eV_per_A": 0.026}, "notes_on_the_results": {"warnings": ["The interface has rearranged, moving an atom of Sn in SnWO₄ by 1.5 Å. The work includes that, and another search could end elsewhere."]}, "run_times": ["structure search with the learned potential PET-MAD and D3 (186 atoms): 446 s on 16 vCPUs (AMD EPYC).", "r²SCAN+rVV10 potentials and edges of a bulk crystal in our DFT code, 2 runs (10 to 24 atoms): 6 to 9 s each on 16 vCPUs (AMD EPYC).", "HSE06 band edges of a bulk crystal in our DFT code (10 atoms): 8 s on 16 vCPUs (AMD EPYC).", "HSE06 band edges of a bulk crystal in our DFT code (24 atoms): 11 s on 60 vCPUs (AMD EPYC).", "r²SCAN+rVV10 relaxation of a slab in our DFT code, 3 runs (90 to 186 atoms): 88 to 673 s each on 16 vCPUs (AMD EPYC, Intel Xeon).", "r²SCAN+rVV10 single point of a slab in our DFT code, 3 runs (90 to 186 atoms): 36 to 219 s each on 16 vCPUs (AMD EPYC, Intel Xeon)."]}